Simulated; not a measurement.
{"material": "amorphous Si₉₂Ti₈ oxynitride with 26% N", "family": "silicate, aluminate and oxynitride glasses", "design": {"Al": 0, "Mg": 0, "Sr": 0, "La": 0, "Y": 0, "Sc": 0, "Ta": 0, "Ti": 8, "nitrogen": 26}, "nominal_atomic_percent": {"Si": 33.21, "Ti": 2.89, "O": 47.28, "N": 16.61}, "method": "One small cell of this glass, which a learned potential quenched from the melt. r²SCAN in the DFT code relaxed the atoms without spin, in a cell whose volume the potential had set, and HSE06 was run on the result. A gap lies between a cell's highest filled and lowest empty levels at Γ, so tail and defect states count. The formation energy is from the elements' crystals and O₂ and N₂ molecules, with no correction. The quench is many orders of magnitude faster than any real melt's, and the glass has no hydrogen or pores, so a deposited film may be denser or lighter. This composition may crystallise, unmix or lose nitrogen when it is really melted.", "check_against_measurements": "None of these values has been checked against measurements.", "atoms_in_the_cell": {"N": 14, "O": 39, "Si": 28, "Ti": 2}, "shows_crystalline_order": false, "formation_energy_ev_per_atom": -2.318, "r2scan_gap_ev": 1.276, "hse06_gap_ev": 2.389, "relaxation": {"converged": true, "steps": 6, "energy_change_ev": -0.168, "largest_force_left_ev_per_angstrom": 0.036}, "structure_from_the_learned_potential": {"cubic_cell_side_angstrom": 10.375, "positions_angstrom": {"N": [[8.182, 4.024, 5.998], [4.346, 9.642, 1.109], [8.792, 9.771, 9.621], [5.604, 7.661, 9.706], [8.292, 8.803, 3.864], [0.251, 9.872, 2.363], [6.113, 0.33, 10.169], [3.986, 9.602, 6.142], [8.759, 1.315, 1.306], [6.373, 5.593, 8.613], [5.272, 2.09, 1.781], [2.207, 0.932, 7.761], [0.643, 0.789, 10.077], [4.388, 6.847, 6.841]], "O": [[4.741, 7.256, 2.301], [8.319, 7.147, 9.515], [4.04, 9.501, 8.827], [1.15, 1.904, 2.128], [3.378, 9.14, 3.599], [8.341, 1.738, 9.161], [10.37, 10.198, 5.133], [7.698, 1.684, 5.513], [0.238, 7.893, 8.69], [7.339, 3.598, 0.897], [0.451, 7.819, 3.588], [3.383, 2.958, 3.345], [1.98, 6.17, 7.729], [1.426, 3.128, 9.312], [9.914, 3.751, 0.925], [2.362, 0.905, 4.929], [6.219, 8.354, 7.295], [0.695, 5.573, 9.863], [9.844, 1.174, 7.421], [5.893, 8.204, 4.754], [6.998, 6.272, 1.133], [10.113, 7.776, 0.864], [6.882, 6.248, 3.622], [2.179, 4.102, 1.184], [2.271, 7.924, 1.588], [9.666, 5.603, 7.667], [8.5, 3.227, 3.269], [3.394, 1.472, 10.236], [0.768, 2.967, 5.81], [1.141, 4.151, 3.51], [8.084, 6.786, 5.789], [5.222, 4.733, 2.053], [4.078, 4.377, 7.671], [5.091, 3.67, 9.966], [6.019, 3.22, 4.179], [4.829, 0.896, 4.157], [2.596, 4.972, 5.562], [10.368, 5.497, 5.271], [6.336, 2.92, 7.765]], "Si": [[3.245, 5.566, 6.918], [5.921, 6.169, 2.346], [4.682, 0.919, 0.732], [7.78, 0.634, 10.361], [0.107, 0.85, 1.404], [6.916, 6.57, 9.957], [8.641, 3.006, 1.643], [2.006, 1.596, 9.377], [3.696, 8.482, 2.155], [0.743, 8.27, 2.036], [0.927, 4.138, 0.136], [9.018, 5.515, 6.162], [9.883, 9.216, 3.884], [5.076, 8.265, 6.107], [2.009, 3.229, 2.548], [3.378, 10.184, 7.575], [5.491, 4.126, 8.459], [5.734, 3.566, 1.051], [7.419, 7.573, 4.486], [7.594, 3.098, 4.631], [1.137, 4.393, 5.086], [4.872, 2.329, 3.432], [5.166, 9.231, 10.021], [9.706, 0.701, 8.954], [0.547, 6.299, 8.436], [9.466, 8.217, 9.827], [3.611, 10.336, 4.63], [5.593, 7.043, 8.071]], "Ti": [[0.927, 1.152, 6.032], [7.996, 2.458, 7.126]]}}, "structure_relaxed_by_dft": {"cubic_cell_side_angstrom": 10.375, "positions_angstrom": {"N": [[8.198, 3.994, 5.967], [4.359, 9.657, 1.108], [8.824, 9.765, 9.655], [5.618, 7.688, 9.71], [8.302, 8.779, 3.872], [0.21, 9.857, 2.326], [6.128, 0.368, 10.18], [4.024, 9.615, 6.138], [8.773, 1.329, 1.284], [6.34, 5.618, 8.617], [5.257, 2.119, 1.79], [2.252, 0.965, 7.755], [0.672, 0.788, 10.061], [4.359, 6.857, 6.859]], "O": [[4.732, 7.274, 2.301], [8.314, 7.135, 9.539], [4.104, 9.544, 8.8], [1.149, 1.904, 2.125], [3.35, 9.155, 3.589], [8.364, 1.724, 9.132], [10.366, 10.259, 5.059], [7.641, 1.674, 5.54], [0.217, 7.861, 8.691], [7.339, 3.598, 0.91], [0.478, 7.853, 3.588], [3.362, 2.946, 3.376], [1.938, 6.122, 7.716], [1.451, 3.139, 9.307], [9.93, 3.736, 0.939], [2.389, 0.905, 4.972], [6.221, 8.347, 7.296], [0.679, 5.555, 9.874], [9.893, 1.121, 7.412], [5.867, 8.167, 4.755], [6.973, 6.252, 1.139], [10.13, 7.738, 0.88], [6.871, 6.236, 3.628], [2.182, 4.097, 1.193], [2.278, 7.948, 1.563], [9.624, 5.572, 7.69], [8.496, 3.183, 3.275], [3.409, 1.482, 10.237], [0.745, 2.964, 5.775], [1.118, 4.165, 3.496], [8.055, 6.757, 5.8], [5.205, 4.738, 2.075], [4.073, 4.39, 7.685], [5.105, 3.678, 9.97], [6.011, 3.216, 4.196], [4.844, 0.883, 4.12], [2.596, 4.936, 5.561], [10.355, 5.498, 5.295], [6.341, 2.94, 7.776]], "Si": [[3.225, 5.562, 6.917], [5.905, 6.178, 2.358], [4.698, 0.933, 0.741], [7.803, 0.645, 10.348], [0.121, 0.841, 1.385], [6.901, 6.576, 9.973], [8.652, 3.003, 1.645], [2.027, 1.606, 9.366], [3.687, 8.497, 2.15], [0.758, 8.271, 2.037], [0.939, 4.124, 0.143], [8.998, 5.51, 6.177], [9.872, 9.226, 3.852], [5.089, 8.259, 6.116], [1.996, 3.229, 2.552], [3.433, 10.232, 7.56], [5.486, 4.138, 8.461], [5.73, 3.589, 1.067], [7.419, 7.569, 4.485], [7.588, 3.085, 4.628], [1.127, 4.396, 5.076], [4.864, 2.341, 3.439], [5.192, 9.26, 10.016], [9.728, 0.687, 8.952], [0.514, 6.271, 8.44], [9.477, 8.189, 9.854], [3.623, 10.341, 4.627], [5.561, 7.062, 8.084]], "Ti": [[0.9, 1.159, 5.992], [7.985, 2.444, 7.117]]}}, "run_times": ["a learned potential's quench at 7 K/ps in LAMMPS, 4 melts to a run, 4 runs (396 to 399 atoms): 3,130 to 5,425 s each on 4 vCPUs (AMD EPYC, Intel Xeon).", "a learned potential's quench of 6 small cells in LAMMPS (83 atoms): 300 s on 4 vCPUs (AMD EPYC).", "r²SCAN relaxation, 6 runs (78 to 83 atoms): 28 to 103 s each on 16 vCPUs (AMD EPYC, Intel Xeon).", "r²SCAN single point, 6 runs (78 to 83 atoms): 6 to 8 s each on 16 vCPUs (AMD EPYC).", "HSE06 single point, 6 runs (78 to 83 atoms): 13 to 22 s each on 16 vCPUs (AMD EPYC, Intel Xeon)."]}